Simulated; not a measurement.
{"series": "Selective deposition: RuCpEt(CO)₂ [dicarbonyl(cyclopentadienyl)(ethyl)ruthenium] on a layer of each inhibitor on amorphous Si₃N₄ with 4.3 NH₂ and 4.3 NH per nm²", "what_changes": "the inhibitor", "about": "These values are gathered from the members' own records, and the series may have further members that aren't given here. A pair of members is compared in the methods that have both. The methods disagree on it if two put it in opposite orders, each by more than any stated margin, and it's otherwise too close to tell if one is within that margin. Signs are counted likewise. A percentage is null where the mean size is within the margin. Agreement between methods doesn't show that they're right.", "quantities": [{"quantity": "the whole precursor's adsorption energy on the full layer, in eV", "methods_and_checks": ["Plane-wave PAW DFT on slabs in the DFT code. Learned potentials proposed the structures, r²SCAN+rVV10 converged them, and any other method is a single point on those. Energies have no zero-point terms. Each member has the fastest of its searched reactions, by transition-state theory at 250 °C and 10 Pa, so the sort can change along the series. A product can fall back until its by-product leaves, or until a further step uses it up, which is assumed to take a second. An H atom that splits off an arriving molecule on a metal is assumed not to return. The layer is one packing in a small periodic cell, on an ideal slab, and a missing molecule repeats in every cell. A real layer has a range of gaps, and boundaries and dirt, and can spread aside to make room. A co-reactant can also change it, as by hydrolysing a silane's remaining ligands. So these numbers don't say whether a real film grows. No barrier in a layer has been checked against a measurement. Forty cases on layers were searched again, from another seed and with twice the effort. In r²SCAN+rVV10, 76 bound states moved by 0.06 eV on average (5% of the binding), and three were lower by 0.2 to 0.9 eV. 126 reactions' tops moved by 0.15 eV (13% of their mean distance from the gas's level): 12 were lower by 0.2 to 1.3 eV, and 14 higher by 0.2 to 1.0. So the fastest rate at 250 °C moved over a hundredfold on 17 of 75 faces. Both searches share their potentials and their rules for sites, and can miss the same path. These are calculated steps on ideal slabs, and no forecast of whether or where a film grows, even where the methods agree. A rule that we built on such steps called 22 of 50 published cases of selective deposition rightly (44%), where always saying “no selectivity” gets 25."], "members": [{"member": "AcOH [acetic acid]", "r²SCAN+rVV10": -0.84, "rev-vdW-DF2": -0.73, "optB88-vdW": -1.03, "HSE06-D3(BJ)": -0.83, "ωB97M-V": -0.94}, {"member": "Hacac [acetylacetone (enol)]", "r²SCAN+rVV10": -0.67, "rev-vdW-DF2": -0.58, "optB88-vdW": -0.83, "HSE06-D3(BJ)": -0.66}], "agreement": {"margin": 0.1, "all methods": {"on_each_member's_sign": {"agree": 2, "disagree": 0}, "on_each_pair's_order": {"agree": 1, "disagree": 0}}, "rev-vdW-DF2 against r²SCAN+rVV10": {"on_each_member's_sign": {"agree": 2, "disagree": 0}, "on_each_pair's_order": {"agree": 1, "disagree": 0}, "mean_difference": 0.1, "mean_absolute_difference_as_percent_of_the_mean_size": 13.2, "mean_absolute_difference_in_changes_between_members_as_percent_of_their_mean_size": 11.8}, "optB88-vdW against r²SCAN+rVV10": {"on_each_member's_sign": {"agree": 2, "disagree": 0}, "on_each_pair's_order": {"agree": 1, "disagree": 0}, "mean_difference": -0.175, "mean_absolute_difference_as_percent_of_the_mean_size": 23.2, "mean_absolute_difference_in_changes_between_members_as_percent_of_their_mean_size": 17.6}, "HSE06-D3(BJ) against r²SCAN+rVV10": {"on_each_member's_sign": {"agree": 2, "disagree": 0}, "on_each_pair's_order": {"agree": 1, "disagree": 0}, "mean_difference": 0.01, "mean_absolute_difference_as_percent_of_the_mean_size": 1.3, "mean_absolute_difference_in_changes_between_members_as_percent_of_their_mean_size": 0.0}}}, {"quantity": "the energy of the fastest reaction's top on the full layer, from the reactants, in eV", "methods_and_checks": ["Plane-wave PAW DFT on slabs in the DFT code. Learned potentials proposed the structures, r²SCAN+rVV10 converged them, and any other method is a single point on those. Energies have no zero-point terms. Each member has the fastest of its searched reactions, by transition-state theory at 250 °C and 10 Pa, so the sort can change along the series. A product can fall back until its by-product leaves, or until a further step uses it up, which is assumed to take a second. An H atom that splits off an arriving molecule on a metal is assumed not to return. The layer is one packing in a small periodic cell, on an ideal slab, and a missing molecule repeats in every cell. A real layer has a range of gaps, and boundaries and dirt, and can spread aside to make room. A co-reactant can also change it, as by hydrolysing a silane's remaining ligands. So these numbers don't say whether a real film grows. No barrier in a layer has been checked against a measurement. Forty cases on layers were searched again, from another seed and with twice the effort. In r²SCAN+rVV10, 76 bound states moved by 0.06 eV on average (5% of the binding), and three were lower by 0.2 to 0.9 eV. 126 reactions' tops moved by 0.15 eV (13% of their mean distance from the gas's level): 12 were lower by 0.2 to 1.3 eV, and 14 higher by 0.2 to 1.0. So the fastest rate at 250 °C moved over a hundredfold on 17 of 75 faces. Both searches share their potentials and their rules for sites, and can miss the same path. These are calculated steps on ideal slabs, and no forecast of whether or where a film grows, even where the methods agree. A rule that we built on such steps called 22 of 50 published cases of selective deposition rightly (44%), where always saying “no selectivity” gets 25."], "members": [{"member": "AcOH [acetic acid]", "note": "RuCpEt(CO)₂ → RuC₉H₁₀O₂*, with new covalent bonds.", "r²SCAN+rVV10": 0.85, "rev-vdW-DF2": 1.0, "optB88-vdW": 0.74, "HSE06-D3(BJ)": 0.89, "ωB97M-V": 0.89}, {"member": "Hacac [acetylacetone (enol)]", "note": "[C₅H₇O₂]* + RuCpEt(CO)₂ → [C₅H₇O₂]Ru(C₅H₅)Et(CO)* + CO, where the inhibitor's group is in square brackets.", "r²SCAN+rVV10": 1.58, "rev-vdW-DF2": 1.59, "optB88-vdW": 1.3, "HSE06-D3(BJ)": 1.75}], "agreement": {"margin": 0.1, "all methods": {"on_each_member's_sign": {"agree": 2, "disagree": 0}, "on_each_pair's_order": {"agree": 1, "disagree": 0}}, "rev-vdW-DF2 against r²SCAN+rVV10": {"on_each_member's_sign": {"agree": 2, "disagree": 0}, "on_each_pair's_order": {"agree": 1, "disagree": 0}, "mean_difference": 0.08, "mean_absolute_difference_as_percent_of_the_mean_size": 6.6, "mean_absolute_difference_in_changes_between_members_as_percent_of_their_mean_size": 19.2}, "optB88-vdW against r²SCAN+rVV10": {"on_each_member's_sign": {"agree": 2, "disagree": 0}, "on_each_pair's_order": {"agree": 1, "disagree": 0}, "mean_difference": -0.195, "mean_absolute_difference_as_percent_of_the_mean_size": 16.0, "mean_absolute_difference_in_changes_between_members_as_percent_of_their_mean_size": 23.3}, "HSE06-D3(BJ) against r²SCAN+rVV10": {"on_each_member's_sign": {"agree": 2, "disagree": 0}, "on_each_pair's_order": {"agree": 1, "disagree": 0}, "mean_difference": 0.105, "mean_absolute_difference_as_percent_of_the_mean_size": 8.6, "mean_absolute_difference_in_changes_between_members_as_percent_of_their_mean_size": 17.8}}}, {"quantity": "the whole precursor's adsorption energy on the layer with one molecule missing, in eV", "methods_and_checks": ["Plane-wave PAW DFT on slabs in the DFT code. Learned potentials proposed the structures, r²SCAN+rVV10 converged them, and any other method is a single point on those. Energies have no zero-point terms. Each member has the fastest of its searched reactions, by transition-state theory at 250 °C and 10 Pa, so the sort can change along the series. A product can fall back until its by-product leaves, or until a further step uses it up, which is assumed to take a second. An H atom that splits off an arriving molecule on a metal is assumed not to return. The layer is one packing in a small periodic cell, on an ideal slab, and a missing molecule repeats in every cell. A real layer has a range of gaps, and boundaries and dirt, and can spread aside to make room. A co-reactant can also change it, as by hydrolysing a silane's remaining ligands. So these numbers don't say whether a real film grows. No barrier in a layer has been checked against a measurement. Forty cases on layers were searched again, from another seed and with twice the effort. In r²SCAN+rVV10, 76 bound states moved by 0.06 eV on average (5% of the binding), and three were lower by 0.2 to 0.9 eV. 126 reactions' tops moved by 0.15 eV (13% of their mean distance from the gas's level): 12 were lower by 0.2 to 1.3 eV, and 14 higher by 0.2 to 1.0. So the fastest rate at 250 °C moved over a hundredfold on 17 of 75 faces. Both searches share their potentials and their rules for sites, and can miss the same path. These are calculated steps on ideal slabs, and no forecast of whether or where a film grows, even where the methods agree. A rule that we built on such steps called 22 of 50 published cases of selective deposition rightly (44%), where always saying “no selectivity” gets 25."], "members": [{"member": "AcOH [acetic acid]", "r²SCAN+rVV10": -0.86, "rev-vdW-DF2": -0.72, "optB88-vdW": -1.03, "HSE06-D3(BJ)": -0.86, "ωB97M-V": -0.94}, {"member": "Hacac [acetylacetone (enol)]", "r²SCAN+rVV10": -0.85, "rev-vdW-DF2": -0.78, "optB88-vdW": -1.14, "HSE06-D3(BJ)": -0.79, "ωB97M-V": -0.93}], "agreement": {"margin": 0.1, "all methods": {"on_each_member's_sign": {"agree": 2, "disagree": 0}, "on_each_pair's_order": {"agree": 0, "disagree": 0, "too_close_to_tell": 1}}, "rev-vdW-DF2 against r²SCAN+rVV10": {"on_each_member's_sign": {"agree": 2, "disagree": 0}, "on_each_pair's_order": {"agree": 0, "disagree": 0, "too_close_to_tell": 1}, "mean_difference": 0.105, "mean_absolute_difference_as_percent_of_the_mean_size": 12.3, "mean_absolute_difference_in_changes_between_members_as_percent_of_their_mean_size": null}, "optB88-vdW against r²SCAN+rVV10": {"on_each_member's_sign": {"agree": 2, "disagree": 0}, "on_each_pair's_order": {"agree": 0, "disagree": 0, "too_close_to_tell": 1}, "mean_difference": -0.23, "mean_absolute_difference_as_percent_of_the_mean_size": 26.9, "mean_absolute_difference_in_changes_between_members_as_percent_of_their_mean_size": null}, "HSE06-D3(BJ) against r²SCAN+rVV10": {"on_each_member's_sign": {"agree": 2, "disagree": 0}, "on_each_pair's_order": {"agree": 0, "disagree": 0, "too_close_to_tell": 1}, "mean_difference": 0.03, "mean_absolute_difference_as_percent_of_the_mean_size": 3.5, "mean_absolute_difference_in_changes_between_members_as_percent_of_their_mean_size": null}, "ωB97M-V against r²SCAN+rVV10": {"on_each_member's_sign": {"agree": 2, "disagree": 0}, "on_each_pair's_order": {"agree": 0, "disagree": 0, "too_close_to_tell": 1}, "mean_difference": -0.08, "mean_absolute_difference_as_percent_of_the_mean_size": 9.4, "mean_absolute_difference_in_changes_between_members_as_percent_of_their_mean_size": null}}}, {"quantity": "the energy of the fastest reaction's top on the layer with one molecule missing, from the reactants, in eV", "methods_and_checks": ["Plane-wave PAW DFT on slabs in the DFT code. Learned potentials proposed the structures, r²SCAN+rVV10 converged them, and any other method is a single point on those. Energies have no zero-point terms. Each member has the fastest of its searched reactions, by transition-state theory at 250 °C and 10 Pa, so the sort can change along the series. A product can fall back until its by-product leaves, or until a further step uses it up, which is assumed to take a second. An H atom that splits off an arriving molecule on a metal is assumed not to return. The layer is one packing in a small periodic cell, on an ideal slab, and a missing molecule repeats in every cell. A real layer has a range of gaps, and boundaries and dirt, and can spread aside to make room. A co-reactant can also change it, as by hydrolysing a silane's remaining ligands. So these numbers don't say whether a real film grows. No barrier in a layer has been checked against a measurement. Forty cases on layers were searched again, from another seed and with twice the effort. In r²SCAN+rVV10, 76 bound states moved by 0.06 eV on average (5% of the binding), and three were lower by 0.2 to 0.9 eV. 126 reactions' tops moved by 0.15 eV (13% of their mean distance from the gas's level): 12 were lower by 0.2 to 1.3 eV, and 14 higher by 0.2 to 1.0. So the fastest rate at 250 °C moved over a hundredfold on 17 of 75 faces. Both searches share their potentials and their rules for sites, and can miss the same path. These are calculated steps on ideal slabs, and no forecast of whether or where a film grows, even where the methods agree. A rule that we built on such steps called 22 of 50 published cases of selective deposition rightly (44%), where always saying “no selectivity” gets 25."], "members": [{"member": "AcOH [acetic acid]", "note": "RuCpEt(CO)₂ → RuC₉H₁₀O₂*, with new covalent bonds.", "r²SCAN+rVV10": 0.6, "rev-vdW-DF2": 0.73, "optB88-vdW": 0.49, "HSE06-D3(BJ)": 0.54, "ωB97M-V": 0.57}, {"member": "Hacac [acetylacetone (enol)]", "note": "[C₅H₇O₂]* + RuCpEt(CO)₂ → [C₅H₇O₂]Ru(C₅H₅)Et(CO)* + CO, where the inhibitor's group is in square brackets.", "r²SCAN+rVV10": 1.54, "rev-vdW-DF2": 1.58, "optB88-vdW": 1.33, "HSE06-D3(BJ)": 1.61, "ωB97M-V": 1.37}], "agreement": {"margin": 0.1, "all methods": {"on_each_member's_sign": {"agree": 2, "disagree": 0}, "on_each_pair's_order": {"agree": 1, "disagree": 0}}, "rev-vdW-DF2 against r²SCAN+rVV10": {"on_each_member's_sign": {"agree": 2, "disagree": 0}, "on_each_pair's_order": {"agree": 1, "disagree": 0}, "mean_difference": 0.085, "mean_absolute_difference_as_percent_of_the_mean_size": 7.9, "mean_absolute_difference_in_changes_between_members_as_percent_of_their_mean_size": 9.6}, "optB88-vdW against r²SCAN+rVV10": {"on_each_member's_sign": {"agree": 2, "disagree": 0}, "on_each_pair's_order": {"agree": 1, "disagree": 0}, "mean_difference": -0.16, "mean_absolute_difference_as_percent_of_the_mean_size": 15.0, "mean_absolute_difference_in_changes_between_members_as_percent_of_their_mean_size": 10.6}, "HSE06-D3(BJ) against r²SCAN+rVV10": {"on_each_member's_sign": {"agree": 2, "disagree": 0}, "on_each_pair's_order": {"agree": 1, "disagree": 0}, "mean_difference": 0.005, "mean_absolute_difference_as_percent_of_the_mean_size": 6.1, "mean_absolute_difference_in_changes_between_members_as_percent_of_their_mean_size": 13.8}, "ωB97M-V against r²SCAN+rVV10": {"on_each_member's_sign": {"agree": 2, "disagree": 0}, "on_each_pair's_order": {"agree": 1, "disagree": 0}, "mean_difference": -0.1, "mean_absolute_difference_as_percent_of_the_mean_size": 9.3, "mean_absolute_difference_in_changes_between_members_as_percent_of_their_mean_size": 14.9}}}]}